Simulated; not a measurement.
{"material": "P3₁21 Te(10-10) on R-3m RbSmO₂(0001)", "family": "junctions of semiconductors and insulators", "design": {"substrate": "RbSmO2", "film": "Te", "fit": 1}, "method": "One abrupt interface between two stoichiometric slabs in vacuum, at 0 K, with the film strained to the substrate. Indices are on the axes of each space group's standard setting. Each crystal was relaxed beforehand in r²SCAN+rVV10 in VASP. The learned potential PET-MAD ranked its faces and endings, and with D3 chose the arrangement, and but for magnetic metals and some other magnets set the film's thinning and inner displacements and each slab's far face, which DFT holds as they are. r²SCAN+rVV10 in our DFT code (PAW, 480 eV, dipole correction) relaxed up to 6 Å on each side of the interface, and the same atoms of each slab alone, for up to three pairs of endings. The values are those of the pair with the highest work of separation less the cost of its two cuts, which is the potential's less what the bare slabs gain in DFT. Band edges are those of the unstrained bulk crystals in HSE06, plus any spin–orbit shift from r²SCAN in VASP, lined up by the atoms' potentials in each slab's middle, and followed to the interface along any field there.", "check_against_measurements": {"summary": "The valence offsets were compared with published measurements on 103 pairs, whatever face was measured, and the conduction offsets on 40, many of them derived from measured gaps. They were 0.91 and 0.93 eV off (root mean square). Half of the valence offsets were within 0.38 eV, but 19 missed by over 1 eV, and the worst by 3.9 eV. Sorted afterwards, those with a face that is said to be made neutral by a partly filled plane, or with a warning of a field, did no better than predicting no change, and those with a gap of over 6 eV were about 1.2 eV off. The work and the dipole are unchecked. About a fifth of the library was added after this comparison: most of its magnets, ordered alloys and semimetals, every crystal of over 24 atoms, and those with Pr, Nd or a noble gas.", "properties": {"valence offset": {"bar": "missed, with a mean error in a change of 0.92 eV, against a bar of 0.35 and 1.76 for predicting no change", "least_change_taken_as_resolved": "0.95 eV"}, "conduction offset": {"bar": "missed, with a mean error in a change of 0.70 eV, against a bar of 0.35 and 1.42 for predicting no change", "least_change_taken_as_resolved": "0.95 eV"}}}, "known_limit": "Where our DFT code holds a lanthanide's 4f shell in the core, it uses pslibrary's PAW files with an added f projector. That projector was set by agreement with VASP, so a repeat in VASP isn't wholly independent.", "warnings": ["The 4f electrons of Sm are held in the core, as for a trivalent atom, by pslibrary's PAW files with an added f projector that was set by agreement with VASP.", "Nothing tests how far the two crystals would react in time, or whether this interface could be grown. Other faces, endings or oxygen contents can give very different values."], "caution": "Some of these results are doubtful; see the notes after them.", "substrate": {"formula": "RbSmO2", "space_group": "R-3m", "lattice_lengths_A": [3.572, 3.572, 19.51], "face": "(0001)", "cells_in_the_ending": 2, "outer_planes_before_relaxing": "Rb, O₂ at 2.1 Å", "on_the_relaxed_bare_face": "each element's outermost atom lies at a depth of 0.0 Å for Rb, 1.7 Å for O and 2.9 Å for Sm", "hse06_gap_eV": 4.88, "r2scan_rvv10_gap_without_spin_orbit_coupling_eV": 3.89, "spin_orbit_coupling_included": true, "bare_ionisation_energy_eV": 2.38, "bare_electron_affinity_eV": -2.51}, "film": {"formula": "Te", "space_group": "P3_121", "lattice_lengths_A": [4.467, 4.467, 5.95], "face": "(10-10)", "cells_in_the_ending": 1, "outer_planes_before_relaxing": "Te, Te at 1.0 Å, Te at 2.1 Å", "note": "The lattice lengths are the unstrained crystal's, and the bare levels the strained film's.", "hse06_gap_eV": 0.41, "r2scan_rvv10_gap_without_spin_orbit_coupling_eV": 0.34, "spin_orbit_coupling_included": true, "bare_ionisation_energy_eV": 4.75, "bare_electron_affinity_eV": 4.34}, "fit": "4 cells of Te(10-10) on 10 of RbSmO₂(0001), with [0001] along [1-100], in 110.5 Å² and 192 atoms; the film is strained by +4.0% and +0.0% in the plane and −3.1% along its normal", "values": {"valence_offset_eV": 0.33, "conduction_offset_eV": -4.15, "work_of_separation_J_per_m2": 0.35, "shortest_distance_across_A": 3.67, "interface_dipole_eV": 2.7, "alignment": "straddling (type I), with the lower conduction edge in Te and the higher valence edge in Te"}, "standard_errors": {"valence_offset_eV": 0.2, "conduction_offset_eV": 0.2, "interface_dipole_eV": 0.2}, "definitions": {"valence_offset_eV": "The film's valence edge less the substrate's.", "conduction_offset_eV": "The film's conduction edge less the substrate's.", "work_of_separation_J_per_m2": "The energy to part the interface into two relaxed slabs, with the film still strained.", "shortest_distance_across_A": "The shortest distance between an atom of the substrate and one of the film.", "interface_dipole_eV": "How far joining raises the film's levels against the substrate's, from where a common vacuum level puts them.", "standard_errors": "Rough allowances for tied endings, a field in a slab, charge in r²SCAN's bands or a semimetal's gap on the k-mesh. They aren't statistical, and leave out the method's own error."}, "search": ["the learned potential PET-MAD, with D3's dispersion, relaxed 32 placings, and has a work of separation of 0.61 J/m² for this one", "RbSmO₂(0001) is made neutral by a partly filled outer plane, and ends, before relaxing and in 2 cells of its face, in Rb, O₂ at 2.1 Å", "Te ends, before relaxing and in one cell of its face, in Te, Te at 1.0 Å, Te at 2.1 Å", "Te is chiral, and the search may have laid it in either hand", "the potential has no spin, and was given Y in place of Sm"], "other_endings": [], "bonding": "shortest distance across 3.67 Å (Te–Rb, the film's atom first); contacts within 1.17 times their covalent radii and 0.7 Å of both atoms' shortest: Te–Rb 11.8 per nm² at 3.67–4.13 Å", "structure": {"cell_A": [[-5.358, -3.093, 0.0], [8.93, -15.467, 0.0], [0.0, 0.0, 56.0]], "symbols": "Rb O O Sm Sm O O Rb Rb O O Sm Sm O O Rb Rb O O Sm Sm O O Rb Rb O O Sm Sm O O Rb Rb O O Sm Sm O O Rb Rb O O Sm Sm O O Rb Rb O O Sm Sm O O Rb Rb O O Sm Sm O O Rb Rb O O Sm Sm O O Rb Rb O O Sm Sm O O Rb Rb O O Sm Sm O O Rb Rb O O Sm Sm O O Rb Rb O O Sm Sm O O Rb Rb O O Sm Sm O O Rb Rb O O Sm Sm O O Rb Te Te Te Te Te Te Te Te Te Te Te Te Te Te Te Te Te Te Te Te Te Te Te Te Te Te Te Te Te Te Te Te Te Te Te Te Te Te Te Te Te Te Te Te Te Te Te Te Te Te Te Te Te Te Te Te Te Te Te Te Te Te Te Te Te Te Te Te Te Te Te Te", "substrate_atoms": 120, "positions_from_the_learned_potential_A": [[3.44, -12.45, 7.06], [1.83, -13.38, 8.99], [5.28, -13.45, 8.87], [5.37, -11.34, 9.94], [3.55, -14.45, 10.08], [3.59, -12.36, 11.17], [7.1, -12.4, 11.11], [5.36, -13.4, 13.2], [1.79, -13.4, 13.2], [3.57, -14.44, 15.27], [5.36, -11.34, 15.27], [7.14, -12.37, 16.45], [3.57, -12.37, 16.45], [5.36, -13.4, 17.63], [1.79, -13.4, 17.63], [5.36, -11.34, 19.7], [3.57, -14.44, 19.7], [3.54, -12.39, 21.67], [1.8, -15.45, 21.72], [1.75, -13.43, 22.93], [5.35, -13.41, 22.82], [5.3, -11.38, 23.87], [3.61, -14.42, 23.96], [3.55, -12.4, 25.92], [1.66, -9.36, 7.06], [0.04, -10.29, 8.99], [3.5, -10.35, 8.87], [3.58, -8.24, 9.94], [1.77, -11.35, 10.08], [1.81, -9.27, 11.17], [5.32, -9.3, 11.11], [3.57, -10.31, 13.2], [0.0, -10.31, 13.2], [1.79, -11.34, 15.27], [3.57, -8.25, 15.27], [5.36, -9.28, 16.45], [1.79, -9.28, 16.45], [3.57, -10.31, 17.63], [-0.0, -10.31, 17.63], [3.57, -8.25, 19.7], [1.79, -11.34, 19.7], [1.77, -9.3, 21.67], [0.02, -12.36, 21.73], [-0.02, -10.33, 22.95], [3.57, -10.32, 22.83], [3.52, -8.27, 23.86], [1.83, -11.32, 23.98], [1.9, -9.18, 25.91], [-0.13, -6.27, 7.06], [-1.74, -7.19, 8.99], [1.71, -7.26, 8.87], [1.8, -5.15, 9.94], [-0.02, -8.26, 10.08], [0.02, -6.17, 11.17], [3.53, -6.21, 11.11], [1.79, -7.22, 13.2], [-1.79, -7.22, 13.2], [0.0, -8.25, 15.27], [1.79, -5.16, 15.27], [3.57, -6.19, 16.45], [0.0, -6.19, 16.45], [1.79, -7.22, 17.63], [-1.79, -7.22, 17.63], [1.79, -5.16, 19.7], [0.0, -8.25, 19.7], [-0.01, -6.2, 21.65], [-1.75, -9.26, 21.72], [-1.79, -7.22, 22.95], [1.8, -7.22, 22.8], [1.75, -5.16, 23.84], [0.07, -8.2, 23.97], [0.26, -6.0, 25.88], [-1.92, -3.17, 7.06], [-3.53, -4.1, 8.99], [-0.08, -4.17, 8.87], [0.01, -2.06, 9.94], [-1.81, -5.17, 10.08], [-1.76, -3.08, 11.17], [1.74, -3.12, 11.11], [0.0, -4.12, 13.2], [-3.57, -4.12, 13.2], [-1.79, -5.16, 15.27], [0.0, -2.06, 15.27], [1.79, -3.09, 16.45], [-1.79, -3.09, 16.45], [-0.0, -4.12, 17.63], [-3.57, -4.12, 17.63], [0.0, -2.06, 19.7], [-1.79, -5.16, 19.7], [-1.81, -3.11, 21.64], [-3.53, -6.16, 21.7], [-3.59, -4.14, 22.93], [0.02, -4.12, 22.78], [-0.04, -2.09, 23.82], [-1.71, -5.11, 23.96], [-1.61, -2.99, 25.83], [5.23, -15.55, 7.06], [3.61, -16.47, 8.99], [7.07, -16.54, 8.87], [7.15, -14.43, 9.94], [5.34, -17.54, 10.08], [5.38, -15.45, 11.17], [8.89, -15.49, 11.11], [7.14, -16.5, 13.2], [3.57, -16.5, 13.2], [5.36, -17.53, 15.27], [7.14, -14.44, 15.27], [8.93, -15.47, 16.45], [5.36, -15.47, 16.45], [7.14, -16.5, 17.63], [3.57, -16.5, 17.63], [7.14, -14.44, 19.7], [5.36, -17.53, 19.7], [5.33, -15.48, 21.66], [3.6, -18.54, 21.7], [3.54, -16.52, 22.93], [7.14, -16.49, 22.79], [7.09, -14.48, 23.84], [5.41, -17.5, 23.95], [5.45, -15.45, 25.86], [-1.62, -1.83, 48.94], [4.7, -16.89, 48.07], [0.22, -0.85, 47.0], [6.24, -15.42, 45.17], [-3.11, -3.35, 44.2], [8.03, -14.38, 43.21], [-1.57, -1.88, 41.45], [4.7, -16.88, 40.45], [0.22, -0.85, 39.46], [6.24, -15.42, 37.7], [-3.11, -3.35, 36.71], [8.03, -14.38, 35.71], [-1.57, -1.88, 33.95], [4.7, -16.88, 32.96], [0.2, -0.84, 32.0], [6.24, -15.45, 30.15], [-3.09, -3.36, 29.17], [8.08, -14.39, 28.23], [0.62, -5.7, 48.94], [-2.0, -5.29, 48.07], [2.45, -4.72, 47.0], [-0.46, -3.82, 45.17], [-0.88, -7.21, 44.2], [1.33, -2.78, 43.21], [0.66, -5.75, 41.45], [-1.99, -5.28, 40.45], [2.45, -4.71, 39.46], [-0.45, -3.81, 37.7], [-0.88, -7.21, 36.71], [1.33, -2.78, 35.71], [0.66, -5.75, 33.95], [-1.99, -5.28, 32.96], [2.44, -4.71, 32.0], [-0.44, -3.86, 30.15], [-0.87, -7.25, 29.17], [1.33, -2.75, 28.21], [2.85, -9.56, 48.94], [0.23, -9.16, 48.07], [4.68, -8.58, 47.0], [1.77, -7.68, 45.17], [1.36, -11.08, 44.2], [3.57, -6.65, 43.21], [2.89, -9.62, 41.45], [0.24, -9.15, 40.45], [4.68, -8.58, 39.46], [1.78, -7.68, 37.7], [1.36, -11.08, 36.71], [3.57, -6.65, 35.71], [2.89, -9.62, 33.95], [0.24, -9.15, 32.96], [4.67, -8.57, 31.99], [1.79, -7.74, 30.13], [1.37, -11.11, 29.11], [3.51, -6.59, 28.18], [5.08, -13.43, 48.94], [2.46, -13.03, 48.07], [6.92, -12.45, 47.0], [4.0, -11.55, 45.17], [3.59, -14.95, 44.2], [5.8, -10.51, 43.21], [5.13, -13.48, 41.45], [2.47, -13.01, 40.45], [6.91, -12.45, 39.46], [4.01, -11.55, 37.7], [3.59, -14.95, 36.71], [5.8, -10.51, 35.71], [5.13, -13.48, 33.95], [2.47, -13.01, 32.96], [6.9, -12.43, 31.99], [4.01, -11.61, 30.12], [3.61, -14.97, 29.09], [5.74, -10.47, 28.17]], "relaxed_positions_A": [[3.44, -12.45, 7.06], [1.83, -13.38, 8.99], [5.28, -13.45, 8.87], [5.37, -11.34, 9.94], [3.55, -14.45, 10.08], [3.59, -12.36, 11.17], [7.1, -12.4, 11.11], [5.36, -13.4, 13.2], [1.79, -13.4, 13.2], [3.57, -14.44, 15.27], [5.36, -11.34, 15.27], [7.14, -12.37, 16.45], [3.57, -12.37, 16.45], [5.36, -13.4, 17.63], [1.79, -13.4, 17.63], [5.36, -11.34, 19.7], [3.57, -14.44, 19.7], [3.53, -12.4, 21.73], [1.81, -15.44, 21.79], [1.76, -13.42, 23.04], [5.35, -13.41, 22.88], [5.28, -11.39, 24.03], [3.63, -14.41, 24.13], [3.6, -12.39, 25.99], [1.66, -9.36, 7.06], [0.04, -10.29, 8.99], [3.5, -10.35, 8.87], [3.58, -8.24, 9.94], [1.77, -11.35, 10.08], [1.81, -9.27, 11.17], [5.32, -9.3, 11.11], [3.57, -10.31, 13.2], [0.0, -10.31, 13.2], [1.79, -11.34, 15.27], [3.57, -8.25, 15.27], [5.36, -9.28, 16.45], [1.79, -9.28, 16.45], [3.57, -10.31, 17.63], [0.0, -10.31, 17.63], [3.57, -8.25, 19.7], [1.79, -11.34, 19.7], [1.75, -9.31, 21.73], [0.03, -12.36, 21.8], [-0.02, -10.32, 23.05], [3.57, -10.31, 22.89], [3.51, -8.28, 24.02], [1.85, -11.31, 24.15], [1.91, -9.2, 25.99], [-0.13, -6.27, 7.06], [-1.74, -7.19, 8.99], [1.71, -7.26, 8.87], [1.8, -5.15, 9.94], [-0.02, -8.26, 10.08], [0.02, -6.17, 11.17], [3.53, -6.21, 11.11], [1.79, -7.22, 13.2], [-1.79, -7.22, 13.2], [0.0, -8.25, 15.27], [1.79, -5.16, 15.27], [3.57, -6.19, 16.45], [0.0, -6.19, 16.45], [1.79, -7.22, 17.63], [-1.79, -7.22, 17.63], [1.79, -5.16, 19.7], [0.0, -8.25, 19.7], [-0.03, -6.21, 21.71], [-1.73, -9.26, 21.79], [-1.79, -7.22, 23.05], [1.8, -7.22, 22.86], [1.74, -5.18, 23.98], [0.09, -8.19, 24.14], [0.21, -6.03, 25.96], [-1.92, -3.17, 7.06], [-3.53, -4.1, 8.99], [-0.08, -4.17, 8.87], [0.01, -2.06, 9.94], [-1.81, -5.17, 10.08], [-1.76, -3.08, 11.17], [1.74, -3.12, 11.11], [0.0, -4.12, 13.2], [-3.57, -4.12, 13.2], [-1.79, -5.16, 15.27], [0.0, -2.06, 15.27], [1.79, -3.09, 16.45], [-1.79, -3.09, 16.45], [0.0, -4.12, 17.63], [-3.57, -4.12, 17.63], [0.0, -2.06, 19.7], [-1.79, -5.16, 19.7], [-1.82, -3.11, 21.7], [-3.52, -6.16, 21.77], [-3.58, -4.13, 23.03], [0.01, -4.12, 22.83], [-0.06, -2.1, 23.97], [-1.7, -5.1, 24.12], [-1.63, -2.99, 25.92], [5.23, -15.55, 7.06], [3.61, -16.47, 8.99], [7.07, -16.54, 8.87], [7.15, -14.43, 9.94], [5.34, -17.54, 10.08], [5.38, -15.45, 11.17], [8.89, -15.49, 11.11], [7.14, -16.5, 13.2], [3.57, -16.5, 13.2], [5.36, -17.53, 15.27], [7.14, -14.44, 15.27], [8.93, -15.47, 16.45], [5.36, -15.47, 16.45], [7.14, -16.5, 17.63], [3.57, -16.5, 17.63], [7.14, -14.44, 19.7], [5.36, -17.53, 19.7], [5.31, -15.48, 21.71], [3.61, -18.54, 21.77], [3.55, -16.52, 23.03], [7.15, -16.5, 22.84], [7.08, -14.49, 24.0], [5.43, -17.49, 24.1], [5.44, -15.45, 25.94], [-1.63, -1.84, 48.97], [4.68, -16.91, 48.1], [0.2, -0.87, 47.04], [6.22, -15.43, 45.2], [-3.13, -3.36, 44.23], [8.01, -14.39, 43.24], [-1.59, -1.9, 41.48], [4.69, -16.89, 40.49], [0.2, -0.86, 39.49], [6.22, -15.43, 37.73], [-3.13, -3.36, 36.74], [8.01, -14.39, 35.74], [-1.59, -1.9, 33.98], [4.69, -16.89, 32.99], [0.2, -0.86, 32.02], [6.28, -15.43, 30.21], [-3.1, -3.33, 29.27], [8.04, -14.31, 28.29], [0.6, -5.71, 48.97], [-2.02, -5.31, 48.1], [2.43, -4.73, 47.04], [-0.48, -3.83, 45.2], [-0.89, -7.23, 44.23], [1.31, -2.79, 43.24], [0.64, -5.76, 41.48], [-2.01, -5.29, 40.49], [2.43, -4.73, 39.49], [-0.47, -3.83, 37.73], [-0.89, -7.23, 36.74], [1.31, -2.79, 35.74], [0.64, -5.76, 33.98], [-2.01, -5.29, 32.99], [2.43, -4.73, 32.02], [-0.42, -3.85, 30.22], [-0.86, -7.23, 29.27], [1.33, -2.73, 28.3], [2.83, -9.58, 48.97], [0.21, -9.17, 48.1], [4.67, -8.6, 47.04], [1.75, -7.7, 45.2], [1.34, -11.09, 44.23], [3.55, -6.66, 43.24], [2.88, -9.63, 41.48], [0.22, -9.16, 40.49], [4.66, -8.59, 39.49], [1.76, -7.7, 37.73], [1.34, -11.09, 36.74], [3.55, -6.66, 35.74], [2.88, -9.63, 33.98], [0.22, -9.16, 32.99], [4.66, -8.59, 32.02], [1.82, -7.73, 30.2], [1.39, -11.1, 29.23], [3.52, -6.57, 28.24], [5.06, -13.44, 48.97], [2.45, -13.04, 48.1], [6.9, -12.47, 47.04], [3.99, -11.57, 45.2], [3.57, -14.96, 44.23], [5.78, -10.53, 43.24], [5.11, -13.5, 41.48], [2.45, -13.03, 40.49], [6.9, -12.46, 39.49], [3.99, -11.56, 37.73], [3.57, -14.96, 36.74], [5.78, -10.53, 35.74], [5.11, -13.5, 33.98], [2.45, -13.03, 32.99], [6.89, -12.46, 32.02], [4.05, -11.59, 30.22], [3.62, -14.91, 29.23], [5.76, -10.45, 28.26]], "largest_force_eV_per_A": 0.045}, "notes_on_the_results": {"warnings": ["Alone, the slab of RbSmO₂ has states deep in its gap, as a face that isn't fully reconstructed does. Its bare levels, the dipole and the work may therefore be far from a real surface's, and so may the line-up where the crystals hardly bond.", "In r²SCAN's narrower gaps the two crystals' bands overlap, so charge that passes between them may make the offsets too small."]}, "run_times": ["structure search with the learned potential PET-MAD and D3 (192 atoms): 270 s on 16 vCPUs (AMD EPYC).", "r²SCAN+rVV10 potentials and edges of a bulk crystal in our DFT code, 2 runs (3 to 4 atoms): 4 to 6 s each on 16 vCPUs (AMD EPYC, Intel Xeon).", "HSE06 band edges of a bulk crystal in our DFT code (4 atoms): 40 s on 16 vCPUs (AMD EPYC).", "HSE06 band edges of a bulk crystal in our DFT code (3 atoms): 7 s on 16 vCPUs (AMD EPYC).", "r²SCAN+rVV10 relaxation of a slab in our DFT code, 3 runs (72 to 192 atoms): 213 to 3,664 s each on 16 vCPUs (AMD EPYC, Intel Xeon).", "r²SCAN+rVV10 single point of a slab in our DFT code (192 atoms): 365 s on 60 vCPUs (Intel Xeon).", "r²SCAN+rVV10 single point of a slab in our DFT code, 2 runs (72 to 120 atoms): 74 to 84 s each on 16 vCPUs (AMD EPYC, Intel Xeon).", "r²SCAN+rVV10 single point of a slab in our DFT code, with no result as it stopped with an error, 2 runs: 1,026 to 1,126 s each on 16 vCPUs (Intel Xeon)."]}